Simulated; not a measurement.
{"formula": "SbOF3", "space_group": "P2_12_12_1", "property": "Bader charges", "method": {"name": "r²SCAN, with Bader's analysis of the density", "program": "our DFT code", "known_error": "In our tests on over 100 crystals, our DFT code's and VASP's mean charges of an element differed by 0.01 e in the median, and by about 0.3 e at most, in perchlorates, where our DFT code's match a calculation with all the electrons."}, "notes": ["Sites are numbered by element in the order of the structure's list, and are given only where an element's atoms differ by 0.05 e or more.", "A Bader charge is not an oxidation state: in a salt it's usually smaller, and in an alloy it also counts how the atoms share the space.", "Our own script averages the atoms' charges, and gives any maximum of the density on a bond between two like atoms of a non-metal or metalloid to those atoms.", "The values leave out spin–orbit coupling.", "The remaining notes are on the crystal's structure and ground state.", "The gap of a halide in r²SCAN is typically 25 to 35% too narrow, by our tests."], "caution": "The crystal's structure or ground state is in some doubt; see the notes after the results.", "values": {"mean_charges_e": {"Sb": 3.29, "O": -1.21, "F": -0.7}, "charges_of_unlike_sites_e": {"F1": -0.74, "F2": -0.67, "F3": -0.68}, "mean_basin_volumes_Å3": {"Sb": 8.8, "O": 14.9, "F": 14.1}}, "structure": {"cell": {"a": 5.196, "b": 5.505, "c": 9.223}, "sites": [["Sb", "4a", 0.148, 0.1438, 0.1136], ["O", "4a", 0.1846, 0.658, 0.4714], ["F", "4a", 0.0412, 0.4528, 0.226], ["F", "4a", 0.0892, 0.8563, 0.7505], ["F", "4a", 0.2582, 0.1584, 0.5409]], "relaxed_in": "r²SCAN", "starting_structure": "a guess, made by putting other elements into another crystal's structure, and relaxing or resizing it with learned potentials"}, "ground_state": {"method": "r²SCAN", "program": "our DFT code", "energy_above_hull_meV_per_atom": 4, "magnetic_order": "none"}, "notes_on_the_results": {"notes": ["The remaining notes are on the crystal's structure and ground state.", "Only estimates put some other structures of this formula higher, so one may still be lower. They rest on stored DFT results in our DFT code's r²SCAN+D4, shifted by a fit to the scale of our DFT code's r²SCAN. Only the shift depends on structures that a learned potential relaxed."]}, "run_times": {"this_property": ["Our DFT code, r²SCAN single point with Bader charges (20 atoms, 150 k-points): 41 s on 4 vCPUs (AMD EPYC)."]}}